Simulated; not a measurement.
{"series": "Adsorption of compounds of Ru on bare bixbyite In₂O₃(111)", "what_changes": "the ligands", "about": "These values are gathered from the members' own records, and the series may have further members that aren't given here. A pair of members is compared in the methods that have both. The methods disagree on it if two put it in opposite orders, each by more than any stated margin, and it's otherwise too close to tell if one is within that margin. Signs are counted likewise. A percentage is null where the mean size is within the margin. Agreement between methods doesn't show that they're right.", "quantities": [{"quantity": "adsorption energy, in eV", "methods_and_checks": ["Plane-wave PAW DFT, with one adsorbate in a periodic slab's cell. A learned potential proposed the poses, r²SCAN+rVV10 relaxed the best, and the other functionals took its lowest structure, which they relaxed again on metals and left as it was elsewhere, so another form may be lower in them. Each value is for the lowest structure found in which the adsorbate stays whole, counted from the clean slab and the free adsorbate, and is negative for binding. A member that reacted in every start, or in effect in its lowest structure, is missing. Reactions weren't searched for and no barrier was calculated, so a member with no remark on a lower product may be only metastable too. Members can also differ in their cell, as each one's coverage shows, and unlike surfaces in their slab's thickness and in how fully they're ended."], "members": [{"member": "RuO4", "note": "0.6 per nm²; Ru bonded to the surface's O at 2.33 Å; its class is unchecked against measurements; its own record has a doubt", "r²SCAN+rVV10": -1.19, "rev-vdW-DF2": -0.82, "RPBE-D3": -0.67, "HSE06-D3": -1.03}, {"member": "RuCp2", "note": "0.6 per nm²; no bond to the surface; its class is unchecked against measurements", "r²SCAN+rVV10": -1.16, "rev-vdW-DF2": -0.9, "RPBE-D3": -0.87, "HSE06-D3": -1.17, "ωB97M-V": -1.17}, {"member": "Ru(EtCp)2", "note": "0.6 per nm²; no bond to the surface; its class is unchecked against measurements", "r²SCAN+rVV10": -1.39, "rev-vdW-DF2": -1.08, "RPBE-D3": -1.07, "HSE06-D3": -1.45, "ωB97M-V": -1.41}], "agreement": {"margin": 0.05, "all methods": {"on_each_member's_sign": {"agree": 3, "disagree": 0}, "on_each_pair's_order": {"agree": 2, "disagree": 0, "too_close_to_tell": 1}}, "rev-vdW-DF2 against r²SCAN+rVV10": {"on_each_member's_sign": {"agree": 3, "disagree": 0}, "on_each_pair's_order": {"agree": 2, "disagree": 0, "too_close_to_tell": 1}, "mean_difference": 0.313, "mean_absolute_difference_as_percent_of_the_mean_size": 25.1, "mean_absolute_difference_in_changes_between_members_as_percent_of_their_mean_size": 47.8}, "RPBE-D3 against r²SCAN+rVV10": {"on_each_member's_sign": {"agree": 3, "disagree": 0}, "on_each_pair's_order": {"agree": 2, "disagree": 0, "too_close_to_tell": 1}, "mean_difference": 0.377, "mean_absolute_difference_as_percent_of_the_mean_size": 30.2, "mean_absolute_difference_in_changes_between_members_as_percent_of_their_mean_size": 100.0}, "HSE06-D3 against r²SCAN+rVV10": {"on_each_member's_sign": {"agree": 3, "disagree": 0}, "on_each_pair's_order": {"agree": 2, "disagree": 0, "too_close_to_tell": 1}, "mean_difference": 0.03, "mean_absolute_difference_as_percent_of_the_mean_size": 6.1, "mean_absolute_difference_in_changes_between_members_as_percent_of_their_mean_size": 95.7}, "ωB97M-V against r²SCAN+rVV10": {"on_each_member's_sign": {"agree": 2, "disagree": 0}, "on_each_pair's_order": {"agree": 1, "disagree": 0}, "mean_difference": -0.015, "mean_absolute_difference_as_percent_of_the_mean_size": 1.2, "mean_absolute_difference_in_changes_between_members_as_percent_of_their_mean_size": 4.3}}}]}